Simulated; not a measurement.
{"material": "P-4m2 AlInP₂(100) [zincblende (110)] on Pnma CaSnO₃(001)", "family": "junctions of semiconductors and insulators", "design": {"substrate": "CaSnO3", "film": "AlInP2", "fit": 1}, "method": "One abrupt interface between two stoichiometric slabs in vacuum, at 0 K, with the film strained to the substrate. Indices are on the axes of each space group's standard setting. Each crystal was relaxed beforehand in r²SCAN+rVV10 in VASP. The learned potential PET-MAD ranked its faces and endings, and with D3 chose the arrangement, and but for magnetic metals and some other magnets set the film's thinning and inner displacements and each slab's far face, which DFT holds as they are. r²SCAN+rVV10 in our DFT code (PAW, 480 eV, dipole correction) relaxed up to 6 Å on each side of the interface, and the same atoms of each slab alone, for up to three pairs of endings. The values are those of the pair with the highest work of separation less the cost of its two cuts, which is the potential's less what the bare slabs gain in DFT. Band edges are those of the unstrained bulk crystals in HSE06, plus any spin–orbit shift from r²SCAN in VASP, lined up by the atoms' potentials in each slab's middle, and followed to the interface along any field there.", "check_against_measurements": {"summary": "The valence offsets were compared with published measurements on 103 pairs, whatever face was measured, and the conduction offsets on 40, many of them derived from measured gaps. They were 0.91 and 0.93 eV off (root mean square). Half of the valence offsets were within 0.38 eV, but 19 missed by over 1 eV, and the worst by 3.9 eV. Sorted afterwards, those with a face that is said to be made neutral by a partly filled plane, or with a warning of a field, did no better than predicting no change, and those with a gap of over 6 eV were about 1.2 eV off. The work and the dipole are unchecked. About a fifth of the library was added after this comparison: most of its magnets, ordered alloys and semimetals, every crystal of over 24 atoms, and those with Pr, Nd or a noble gas.", "properties": {"valence offset": {"bar": "missed, with a mean error in a change of 0.92 eV, against a bar of 0.35 and 1.76 for predicting no change", "least_change_taken_as_resolved": "0.95 eV"}, "conduction offset": {"bar": "missed, with a mean error in a change of 0.70 eV, against a bar of 0.35 and 1.42 for predicting no change", "least_change_taken_as_resolved": "0.95 eV"}}}, "warnings": ["AlInP₂ is a small ordered cell, which stands for a crystal whose mixed atoms are usually disordered. Its gap and band edges may differ from a random one's by a few tenths of an eV.", "Nothing tests whether the two crystals would react, or whether this interface could be grown. Other faces, endings or oxygen contents can give very different values."], "caution": "Some of these results are doubtful; see the notes after them.", "substrate": {"formula": "CaSnO3", "space_group": "Pnma", "lattice_lengths_A": [5.683, 7.885, 5.51], "face": "(001)", "cells_in_the_ending": 1, "outer_planes_before_relaxing": "O₂, O at 0.5 Å, Ca₂Sn₂ at 1.1 Å, O at 1.7 Å", "hse06_gap_eV": 4.21, "r2scan_rvv10_gap_without_spin_orbit_coupling_eV": 3.25, "spin_orbit_coupling_included": true, "bare_ionisation_energy_eV": 7.59, "bare_electron_affinity_eV": 3.38}, "film": {"formula": "AlInP2", "space_group": "P-4m2", "lattice_lengths_A": [4.0, 4.0, 5.688], "face": "(100)", "cells_in_the_ending": 1, "outer_planes_before_relaxing": "AlP, InP at 2.0 Å", "note": "The lattice lengths are the unstrained crystal's, and the bare levels the strained film's.", "hse06_gap_eV": 2.19, "r2scan_rvv10_gap_without_spin_orbit_coupling_eV": 1.84, "spin_orbit_coupling_included": true, "bare_ionisation_energy_eV": 5.92, "bare_electron_affinity_eV": 3.74}, "fit": "2 cells of AlInP₂(100) on 1 of CaSnO₃(001), with [001] along [100], in 44.8 Å² and 110 atoms; the film is strained by −0.1% and −1.4% in the plane and +0.5% along its normal", "values": {"valence_offset_eV": 2.74, "conduction_offset_eV": 0.72, "work_of_separation_J_per_m2": 2.06, "shortest_distance_across_A": 1.85, "interface_dipole_eV": 1.08, "alignment": "staggered (type II), with the lower conduction edge in CaSnO₃ and the higher valence edge in AlInP₂"}, "standard_errors": {}, "definitions": {"valence_offset_eV": "The film's valence edge less the substrate's.", "conduction_offset_eV": "The film's conduction edge less the substrate's.", "work_of_separation_J_per_m2": "The energy to part the interface into two relaxed slabs, with the film still strained.", "shortest_distance_across_A": "The shortest distance between an atom of the substrate and one of the film.", "interface_dipole_eV": "How far joining raises the film's levels against the substrate's, from where a common vacuum level puts them."}, "search": ["the learned potential PET-MAD, with D3's dispersion, relaxed 32 placings of 2 pairs of endings, and has a work of separation of 2.10 J/m² for this one", "CaSnO₃ ends, before relaxing and in one cell of its face, in O₂, O at 0.5 Å, Ca₂Sn₂ at 1.1 Å, O at 1.7 Å", "AlInP₂ ends, before relaxing and in one cell of its face, in AlP, InP at 2.0 Å", "AlInP₂'s indices are on its ordered cell's axes, and its (100) is the (110) face of its parent zincblende"], "other_endings": ["in the same DFT with AlInP₂ ending in InP, AlP at 2.0 Å, which ranks 0.64 J/m² behind: valence offset +2.34 eV, conduction offset +0.32 eV, dipole +0.50 eV and work of separation 1.42 J/m² (its joined cell's furthest atom, of Ca, moved 0.59 Å)"], "bonding": "shortest distance across 1.85 Å (Al–O, the film's atom first); contacts within 1.17 times their covalent radii and 0.7 Å of both atoms' shortest: Al–O 6.7 per nm² at 1.85 Å, P–Sn 4.5 per nm² at 2.60 Å, P–Ca 8.9 per nm² at 3.24–3.30 Å", "structure": {"cell_A": [[5.683, 0.0, 0.0], [0.0, 7.885, 0.0], [0.0, 0.0, 51.2]], "symbols": "O O O Ca Sn Sn Ca O O O O O O Ca Sn Sn Ca O O O O O O Ca Sn Sn Ca O O O O O O Ca Sn Sn Ca O O O O O O Ca Sn Sn Ca O O O O O O Ca Sn Sn Ca O O O O O O Ca Sn Sn Ca O O O In P Al P In P Al P In P Al P In P Al P In P Al P In P Al P In P Al P In P Al P In P Al P In P Al P", "substrate_atoms": 70, "positions_from_the_learned_potential_A": [[1.86, 3.87, 6.68], [1.86, 0.08, 6.68], [5.35, 5.91, 6.89], [2.93, 1.97, 7.43], [0.15, 7.81, 7.62], [0.15, 4.02, 7.62], [2.97, 5.92, 7.16], [5.31, 1.97, 7.69], [4.0, 4.3, 8.6], [4.0, 7.53, 8.6], [1.01, 4.28, 9.42], [1.01, 7.54, 9.41], [2.57, 1.97, 9.7], [5.34, 5.91, 10.3], [2.83, 7.88, 10.29], [2.83, 3.94, 10.29], [0.27, 1.97, 10.38], [3.05, 5.91, 10.86], [4.5, 3.5, 11.42], [4.5, 0.44, 11.42], [1.7, 3.52, 11.98], [1.7, 0.43, 11.98], [0.22, 5.91, 12.5], [3.15, 1.97, 12.99], [0.0, 0.0, 13.07], [0.0, 3.94, 13.07], [2.54, 5.91, 13.15], [5.47, 1.97, 13.64], [3.98, 4.37, 14.16], [3.98, 7.46, 14.16], [1.14, 4.37, 14.74], [1.14, 7.46, 14.74], [2.62, 1.97, 15.26], [5.38, 5.91, 15.75], [2.84, 0.0, 15.83], [2.84, 3.94, 15.83], [0.31, 1.97, 15.9], [3.06, 5.91, 16.4], [4.54, 3.52, 16.91], [4.54, 0.43, 16.91], [1.7, 3.52, 17.49], [1.7, 0.43, 17.49], [0.22, 5.91, 18.01], [3.15, 1.97, 18.5], [0.0, 0.0, 18.58], [0.0, 3.94, 18.58], [2.54, 5.91, 18.66], [5.47, 1.97, 19.15], [3.98, 4.37, 19.67], [3.98, 7.46, 19.67], [1.14, 4.35, 20.27], [1.14, 7.48, 20.27], [2.63, 1.97, 20.76], [5.37, 5.91, 21.19], [2.85, 0.02, 21.35], [2.85, 3.93, 21.34], [0.31, 1.97, 21.35], [3.08, 5.91, 21.92], [4.6, 3.55, 22.36], [4.6, 0.4, 22.36], [1.74, 3.46, 23.06], [1.74, 0.49, 23.06], [0.37, 5.91, 23.43], [2.83, 1.97, 24.45], [5.66, 7.86, 24.0], [5.66, 3.97, 24.0], [2.59, 5.92, 24.17], [5.14, 1.97, 24.72], [4.14, 4.6, 25.2], [4.14, 7.23, 25.2], [3.03, 3.93, 43.94], [4.38, 5.9, 44.52], [5.47, 5.9, 42.42], [1.09, 3.93, 42.37], [2.62, 3.93, 40.32], [4.2, 5.9, 40.37], [5.45, 5.9, 38.35], [1.07, 3.92, 38.35], [2.6, 3.93, 36.34], [4.17, 5.91, 36.34], [5.45, 5.9, 34.33], [1.07, 3.92, 34.33], [2.6, 3.93, 32.32], [4.17, 5.91, 32.32], [5.49, 5.91, 30.34], [1.08, 3.93, 30.31], [2.65, 3.96, 28.31], [4.15, 5.92, 28.43], [4.93, 5.92, 26.22], [1.08, 4.05, 26.37], [3.03, 7.87, 43.94], [4.38, 1.95, 44.52], [5.47, 1.96, 42.42], [1.09, 7.87, 42.37], [2.62, 7.87, 40.32], [4.2, 1.96, 40.37], [5.45, 1.95, 38.35], [1.07, 7.87, 38.35], [2.6, 7.88, 36.34], [4.17, 1.96, 36.34], [5.45, 1.95, 34.33], [1.07, 7.87, 34.33], [2.6, 7.88, 32.32], [4.17, 1.96, 32.32], [5.44, 1.97, 30.3], [1.07, 0.02, 30.31], [2.64, 7.87, 28.31], [4.16, 1.97, 28.31], [5.66, 1.97, 26.48], [1.08, 7.79, 26.37]], "relaxed_positions_A": [[1.86, 3.87, 6.68], [1.86, 0.08, 6.68], [5.35, 5.91, 6.89], [2.93, 1.97, 7.43], [0.15, 7.81, 7.62], [0.15, 4.02, 7.62], [2.97, 5.92, 7.16], [5.31, 1.97, 7.69], [4.0, 4.3, 8.6], [4.0, 7.53, 8.6], [1.01, 4.28, 9.42], [1.01, 7.54, 9.41], [2.57, 1.97, 9.7], [5.34, 5.91, 10.3], [2.83, 7.88, 10.29], [2.83, 3.94, 10.29], [0.27, 1.97, 10.38], [3.05, 5.91, 10.86], [4.5, 3.5, 11.42], [4.5, 0.44, 11.42], [1.7, 3.52, 11.98], [1.7, 0.43, 11.98], [0.22, 5.91, 12.5], [3.15, 1.97, 12.99], [0.0, 0.0, 13.07], [0.0, 3.94, 13.07], [2.54, 5.91, 13.15], [5.47, 1.97, 13.64], [3.98, 4.37, 14.16], [3.98, 7.46, 14.16], [1.14, 4.37, 14.74], [1.14, 7.46, 14.74], [2.62, 1.97, 15.26], [5.38, 5.91, 15.75], [2.84, 0.0, 15.83], [2.84, 3.94, 15.83], [0.31, 1.97, 15.9], [3.06, 5.91, 16.4], [4.54, 3.52, 16.91], [4.54, 0.43, 16.91], [1.7, 3.52, 17.49], [1.7, 0.43, 17.49], [0.22, 5.91, 18.01], [3.15, 1.97, 18.5], [0.0, 0.0, 18.58], [0.0, 3.94, 18.58], [2.54, 5.91, 18.66], [5.47, 1.97, 19.15], [3.98, 4.37, 19.67], [3.98, 7.46, 19.67], [1.16, 4.36, 20.25], [1.16, 7.47, 20.25], [2.63, 1.97, 20.74], [5.36, 5.91, 21.2], [2.85, 0.02, 21.35], [2.85, 3.93, 21.35], [0.32, 1.97, 21.37], [3.07, 5.91, 21.92], [4.61, 3.56, 22.33], [4.61, 0.38, 22.33], [1.72, 3.45, 23.04], [1.72, 0.5, 23.04], [0.36, 5.91, 23.41], [2.81, 1.97, 24.48], [5.64, 7.85, 24.01], [5.64, 3.98, 24.01], [2.56, 5.91, 24.17], [5.11, 1.97, 24.71], [4.12, 4.6, 25.18], [4.12, 7.22, 25.18], [3.01, 3.94, 43.97], [4.36, 5.91, 44.56], [5.45, 5.91, 42.45], [1.07, 3.93, 42.4], [2.6, 3.94, 40.35], [4.18, 5.91, 40.4], [5.43, 5.91, 38.38], [1.05, 3.93, 38.38], [2.58, 3.94, 36.37], [4.15, 5.92, 36.37], [5.43, 5.91, 34.36], [1.05, 3.93, 34.36], [2.58, 3.94, 32.35], [4.15, 5.92, 32.35], [5.47, 5.91, 30.37], [1.06, 3.93, 30.33], [2.62, 3.97, 28.34], [4.14, 5.91, 28.43], [4.91, 5.91, 26.22], [1.07, 4.05, 26.36], [3.01, 7.88, 43.97], [4.36, 1.96, 44.56], [5.45, 1.96, 42.45], [1.07, 7.88, 42.4], [2.6, 7.88, 40.35], [4.18, 1.96, 40.4], [5.43, 1.96, 38.38], [1.05, 7.87, 38.38], [2.58, 7.88, 36.37], [4.15, 1.97, 36.37], [5.43, 1.96, 34.36], [1.05, 7.87, 34.36], [2.58, 7.88, 32.35], [4.15, 1.97, 32.35], [5.41, 1.97, 30.33], [1.06, 0.02, 30.33], [2.62, 7.86, 28.34], [4.14, 1.97, 28.31], [5.64, 1.97, 26.48], [1.07, 7.78, 26.36]], "largest_force_eV_per_A": 0.062}, "notes_on_the_results": {"known_limit": "Under AlInP₂(100), the ordered cell's planes have unlike shares of its two mixed elements, where a random alloy's are alike. So the bare levels and the values there belong to that ordering and ending, and needn't be the alloy's."}, "run_times": ["structure search with the learned potential PET-MAD and D3 (110 atoms): 284 s on 16 vCPUs (AMD EPYC).", "r²SCAN+rVV10 potentials and edges of a bulk crystal in our DFT code, 2 runs (4 to 20 atoms): 5 to 6 s each on 16 vCPUs (AMD EPYC).", "HSE06 band edges of a bulk crystal in our DFT code (20 atoms): 8 s on 60 vCPUs (AMD EPYC).", "HSE06 band edges of a bulk crystal in our DFT code (4 atoms): 7 s on 16 vCPUs (AMD EPYC).", "r²SCAN+rVV10 relaxation of a slab in our DFT code, 5 runs (40 to 110 atoms): 36 to 330 s each on 16 vCPUs (AMD EPYC, Intel Xeon).", "r²SCAN+rVV10 single point of a slab in our DFT code, 5 runs (40 to 110 atoms): 25 to 118 s each on 16 vCPUs (AMD EPYC, Intel Xeon)."]}